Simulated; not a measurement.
{"formula": "TlAlP4O12", "space_group": "C2/m", "property": "Bader charges", "method": {"name": "r²SCAN, with Bader's analysis of the density", "program": "our DFT code", "known_error": "In our tests on over 100 crystals, our DFT code's and VASP's mean charges of an element differed by 0.01 e in the median, and by about 0.3 e at most, in perchlorates, where our DFT code's match a calculation with all the electrons."}, "notes": ["Sites are numbered by element in the order of the structure's list, and are given only where an element's atoms differ by 0.05 e or more.", "A Bader charge is not an oxidation state: in a salt it's usually smaller, and in an alloy it also counts how the atoms share the space.", "Our own script averages the atoms' charges, and gives any maximum of the density on a bond between two like atoms of a non-metal or metalloid to those atoms.", "The values leave out spin–orbit coupling.", "The remaining notes are on the crystal's structure and ground state.", "The gap in r²SCAN is typically 20 to 30% too narrow, by our tests.", "With spin–orbit coupling a gap in r²SCAN is usually too narrow, so it needn't be nearer the real one than the gap without."], "values": {"mean_charges_e": {"Tl": 0.88, "Al": 2.63, "P": 3.89, "O": -1.59}, "charges_of_unlike_sites_e": {"O1": -1.59, "O2": -1.61, "O3": -1.53, "O4": -1.6, "O5": -1.61, "O6": -1.59, "O7": -1.6}, "mean_basin_volumes_Å3": {"Tl": 29.4, "Al": 3.1, "P": 2.8, "O": 16.0}}, "structure": {"cell": {"a": 16.739, "b": 12.367, "c": 5.083, "beta": 100.81}, "sites": [["Tl", "4i", 0.0939, 0, 0.7495], ["Al", "4e", 0.25, 0.25, 0], ["P", "8j", 0.0784, 0.2285, 0.1635], ["P", "8j", 0.193, 0.3792, 0.4709], ["O", "4g", 0, 0.2896, 0], ["O", "4i", 0.3345, 0, 0.6012], ["O", "8j", 0.0556, 0.1279, 0.2853], ["O", "8j", 0.1083, 0.3193, 0.3875], ["O", "8j", 0.1401, 0.2225, 0.9838], ["O", "8j", 0.2221, 0.37, 0.7651], ["O", "8j", 0.249, 0.1561, 0.7037]], "relaxed_in": "r²SCAN", "starting_structure": "a guess, made by putting other elements into another crystal's structure, and relaxing or resizing it with learned potentials"}, "ground_state": {"method": "r²SCAN", "program": "our DFT code", "energy_above_hull_meV_per_atom": 0, "magnetic_order": "none"}, "notes_on_the_results": {"notes": ["The basins leave out 9% of the cell, where the density is under 0.001 electrons per bohr³."]}, "run_times": {"this_property": ["Our DFT code, r²SCAN single point with Bader charges (36 atoms, 81 k-points): 24 s on 16 vCPUs (Intel Xeon)."]}}